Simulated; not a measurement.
{"formula": "Ra3Cu2H8", "space_group": "R-3m", "property": "Bader charges", "method": {"name": "r²SCAN, with Bader's analysis of the density", "program": "our DFT code", "known_error": "In our tests on over 100 crystals, our DFT code's and VASP's mean charges of an element differed by 0.01 e in the median, and by about 0.3 e at most, in perchlorates, where our DFT code's match a calculation with all the electrons."}, "notes": ["Sites are numbered by element in the order of the structure's list, and are given only where an element's atoms differ by 0.05 e or more.", "A Bader charge is not an oxidation state: in a salt it's usually smaller, and in an alloy it also counts how the atoms share the space.", "Our own script averages the atoms' charges, and gives any maximum of the density on a bond between two like atoms of a non-metal or metalloid to those atoms.", "The values leave out spin–orbit coupling.", "The remaining notes are on the crystal's structure and ground state.", "Nearly all the compounds of Ra from which the hull is built are copies of like elements' compounds, so a missing competing phase is likelier than usual.", "The gap in r²SCAN is typically 20 to 30% too narrow, by our tests."], "values": {"mean_charges_e": {"Ra": 1.45, "Cu": 0.16, "H": -0.58}, "charges_of_unlike_sites_e": {"Ra1": 1.49, "Ra2": 1.43}, "mean_basin_volumes_Å3": {"Ra": 30.2, "Cu": 16.9, "H": 10.1}}, "structure": {"cell": {"a": 5.596, "c": 22.714}, "sites": [["Ra", "3a", 0, 0, 0], ["Ra", "6c", 0, 0, 0.2134], ["Cu", "6c", 0, 0, 0.4103], ["H", "6c", 0, 0, 0.339], ["H", "18h", 0.1602, 0.8398, 0.5636]], "relaxed_in": "r²SCAN", "starting_structure": "a guess, made by putting other elements into another crystal's structure, with its cell estimated from like compounds, by learned potentials and a fit to DFT's volumes"}, "ground_state": {"method": "r²SCAN", "program": "our DFT code", "energy_above_hull_meV_per_atom": 0, "magnetic_order": "none"}, "run_times": {"this_property": ["Our DFT code, r²SCAN single point with Bader charges (13 atoms, 196 k-points): 23 s on 4 vCPUs (Intel Xeon)."]}}